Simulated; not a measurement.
{"formula": "SiS2", "space_group": "P2_1/c", "property": "Bader charges", "method": {"name": "r²SCAN+rVV10, with Bader's analysis of the density", "program": "our DFT code", "known_error": "In our tests on over 100 crystals, our DFT code's and VASP's mean charges of an element differed by 0.01 e in the median, and by about 0.3 e at most, in perchlorates, where our DFT code's match a calculation with all the electrons."}, "notes": ["A Bader charge is not an oxidation state: in a salt it's usually smaller, and in an alloy it also counts how the atoms share the space.", "Our own script averages the atoms' charges, and gives any maximum of the density on a bond between two like atoms of a non-metal or metalloid to those atoms.", "The remaining notes are on the crystal's structure and ground state.", "A crystal with this formula and space group has been made, but this one began from another, predicted structure, and needn't have the same arrangement of atoms.", "The gap in r²SCAN+rVV10 is typically 20 to 30% too narrow, by our tests."], "structure": {"cell": {"a": 6.073, "b": 16.091, "c": 5.876, "beta": 101.71}, "sites": [["Si", "4e", 0.1227, 0.0642, 0.1226], ["Si", "4e", 0.365, 0.1947, 0.3569], ["S", "4e", 0.0074, 0.047, 0.758], ["S", "4e", -0.0112, 0.6797, 0.2608], ["S", "4e", 0.4905, 0.1953, 0.7248], ["S", "4e", 0.4764, 0.0787, 0.2447]], "relaxed_in": "r²SCAN+rVV10", "starting_structure": "a guess, made by putting other elements into another crystal's structure, and relaxing or resizing it with learned potentials"}, "values": {"mean_charges_e": {"Si": 2.7, "S": -1.35}, "mean_basin_volumes_Å3": {"Si": 5.7, "S": 32.3}}, "ground_state": {"method": "r²SCAN+rVV10", "program": "our DFT code", "energy_above_hull_meV_per_atom": 0, "magnetic_order": "none"}, "run_times": {"this_property": ["Our DFT code, r²SCAN+rVV10 single point with Bader charges (24 atoms, 72 k-points): 26 s on 16 vCPUs (AMD EPYC)."]}}